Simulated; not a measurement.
{"property": "local vibrational modes of a defect", "host": "4H-SiC", "formula": "SiC", "defect": "Si on a site of C paired with an interstitial F", "symbol": "Si_C–F_i", "charge": "+1", "space_group_of_the_host": "P6_3mc", "series": ["Local modes of Si on a site of C paired with another defect, in 4H-SiC", "Local modes of Si_C–F_i in 4H-SiC, by charge", "Local modes of Si_C–F_i(+1) across hosts"], "method": "Every value is calculated by DFT, and not measured, in the plane-wave PAW program VASP 6.6.1, and is in the meta-GGA r²SCAN unless it's under another method's name. The cell has 96 sites, on the lattice of r²SCAN in our DFT code, with one mean-value k-point, a cutoff of 500 eV and the PAW files C_GW_new, F_GW_new and Si. Its charge has a uniform background, and its forces no correction for that. Each run began with a rough one in PBEsol, from neutral atoms, whose mismatch in charge can set off a BRMIX warning there. The form and spin that it starts from were the lowest at this charge in HSE06, in a search of many sites, shapes and spins in our DFT code, on an earlier build, in which this charge is stable for some Fermi levels. That leaves out states whose carrier spreads into the host's bands. Such a search misses a lower form in about 4% of cases. r²SCAN relaxed that start, and moved each light atom (F#2 and Si#1) by ±0.02 Å along three axes. The other force constants began as the perfect supercell's in r²SCAN, with guessed springs for new bonds. Those that a local mode needs were then calculated, by further moves along it, until at least 95% of it lay along calculated moves. That analysis is by our own code. To compare methods, the screened hybrid HSE06 and the GGAs PBEsol and RPBE were each set to relax the defect in that cell, and to move it there along the highest of those modes, up to three (only the highest of a degenerate set), allowing for a small change in their shape. All keep that one lattice. Each method's own would change its values. There is no dispersion term, spin–orbit coupling, temperature or zero-point expansion of the lattice.", "lab_check": "For modes of heavier atoms, r²SCAN passed a check against 45 measured lines in semiconductors, with none in an oxide. It found no mode for one. Its harmonic values of the rest were 2.0% off on average and 9% at worst, and its changes between defects in one host were 8% off, with the right sign in 269 of the 270 that were over 3%. HSE06 was about 2% off, and PBEsol and RPBE 3 to 4% too low. Over both H and heavier atoms, 45 isotope shifts were 4.6% off. Most of the measured lines were read in abstracts, reviews and tables, and no mode in a gap of the host's bands was among them.", "known_error": "In 95 defects in oxides, nitrides and other crystals with wide gaps, a cell of about twice this size changed local modes by 0.5% on average and 2.6% at most, but for one that relaxed otherwise. A 2×2×2 k-mesh changed those of about 120 defects by 0.2% on average and 3% at most. Harder PAW files at 950 eV changed 115 defects' modes by 0.5% on average and 7% at most. Moving every atom changed three defects' by at most 0.2%. A mode near a band's edge can count as local in one cell and not in another, and one can be missed if it's weakly localised, above all in a gap, or if it lies mostly on a displaced neighbour. Under 1,000 cm⁻¹ HSE06's values, which come from its forces, are now and then rough. ", "definitions": "A local mode here lies outside the perfect crystal's phonon bands (over 1% above their top, or in a gap and 2.5% clear of them), and has at least 30% of its kinetic energy on the light atoms and their neighbours. The defect's other atoms may have modes of their own, which are given apart, and only where they were calculated and lie over 2% above the bands. The point group is that of the atoms within about 3 Å of the defect, to 0.05 Å. Modes that it makes degenerate are given as one, at their mean, since the cell's shape and its k-points can split them, and can lower the point group too. Wavenumbers are harmonic unless they're called anharmonic, and are for each element's commonest isotope. Whether a mode shows in infrared absorption or Raman scattering isn't calculated. A light atom's force constants and own wavenumbers are with every other atom held, along its three principal axes, and aren't lines of a spectrum. Its quartiles are those of the wavenumbers among which its kinetic energy along that axis is shared once all atoms move. Inside the host's bands these are rough, since they rest mostly on the perfect crystal's force constants, and are no sharp lines. A small v is a vacancy.", "structure_in_r²SCAN": {"shape": "One Si lies 0.46 Å from a 4-fold site of C, with 1 F at 1.64 Å and 4 Si at 2.11 to 2.74 Å. One F lies between the sites, with 2 Si at 1.64 to 1.67 Å. Those two atoms are 1.64 Å apart.", "point_group": "Cs", "atoms_Å": {"Si#1": "0.000 0.000 0.000", "F#2": "0.004 0.664 -1.501", "Si#3": "0.001 0.089 -3.070", "Si#4": "-1.830 -1.021 0.250", "Si#5": "1.835 -1.019 0.250", "Si#6": "0.001 2.116 0.418", "C#7": "-0.001 0.051 -5.456", "C#8": "-1.573 -0.848 2.123", "C#9": "1.577 -0.848 2.124"}, "largest_force_left_eV/Å": 0.007}, "electrons_in_r²SCAN": {"net_spin_μB": 0, "least_gap_within_one_spin_at_the_k_point_eV": 2.49, "energies_of_other_net_spins_above_it_unrelaxed_eV": {"2 μB": 2.42}}, "top_of_the_host's_phonon_bands_in_r²SCAN": "956 cm⁻¹, from the force constants of a perfect cell of 160 sites. Those lack the long-range field of the longest longitudinal optical waves, which may lie higher, or in a gap. Without that field a gap among the optical bands can also close, and a mode in it then isn't listed.", "local_modes": [{"r²SCAN_wavenumber_cm⁻¹": 704, "degeneracy": 1, "lies": "in the gap between the host's phonon bands, from 627 to 740 cm⁻¹", "shares_of_its_kinetic_energy": {"Si#1": 0.22, "C#8": 0.17, "C#9": 0.16, "Si#4": 0.1, "Si#5": 0.08}, "moves_for_a_longest_of_1": {"Si#1": "0.76 0.05 0.01", "F#2": "0.05 -0.01 -0.04", "Si#4": "-0.45 -0.23 0.06", "Si#5": "-0.40 0.20 -0.05", "Si#6": "-0.05 -0.03 -0.01", "C#7": "0.11 -0.01 0.04", "C#8": "-0.91 -0.42 0.03", "C#9": "-0.88 0.41 -0.06"}, "changes_of_bonds_with_those_moves": {"Si#1–Si#4": 1.18, "Si#1–Si#5": -1.09}, "direction_of_Si#1's_move": "90° from the c axis", "isotopes_in_r²SCAN": [{"change": "³⁰Si in place of ²⁸Si at Si#1", "wavenumber_cm⁻¹": 698, "shift_cm⁻¹": -5.9}], "by_method_cm⁻¹": {"r²SCAN": 704, "HSE06": 706, "PBEsol": 688, "RPBE": 697}, "methods'_range_as_%_of_their_mean": 2.6}, {"r²SCAN_wavenumber_cm⁻¹": 682, "degeneracy": 1, "lies": "in the gap between the host's phonon bands, from 627 to 740 cm⁻¹", "shares_of_its_kinetic_energy": {"Si#1": 0.29, "Si#6": 0.15, "C#7": 0.15, "Si#5": 0.07, "F#2": 0.06, "Si#4": 0.05}, "moves_for_a_longest_of_1": {"Si#1": "0.05 -0.90 -0.11", "F#2": "0.00 0.02 0.50", "Si#3": "0.00 -0.06 -0.13", "Si#4": "0.31 0.21 -0.10", "Si#5": "-0.36 0.24 -0.10", "Si#6": "0.00 0.65 0.09", "C#7": "-0.01 0.18 0.98", "C#8": "0.18 0.05 0.04", "C#9": "-0.21 0.08 0.04"}, "changes_of_bonds_with_those_moves": {"Si#1–F#2": -0.19, "F#2–Si#3": 0.61, "Si#1–Si#4": -0.77, "Si#1–Si#5": -0.91, "Si#1–Si#6": 1.56}, "direction_of_Si#1's_move": "83° from the c axis", "isotopes_in_r²SCAN": [{"change": "³⁰Si in place of ²⁸Si at Si#1", "wavenumber_cm⁻¹": 675, "shift_cm⁻¹": -7.2}], "by_method_cm⁻¹": {"r²SCAN": 682, "HSE06": 684, "PBEsol": 656, "RPBE": 665}, "methods'_range_as_%_of_their_mean": 4.1}], "light_atoms_in_r²SCAN": [{"atom": "F#2", "neighbours_Å": {"Si#1": 1.642, "Si#3": 1.671}, "angle_between_them_°": 136, "principal_axes": [{"axis": "0.00 -0.08 1.00", "force_constant_eV/Å²": 45.4, "own_wavenumber_cm⁻¹": 806, "quartiles_cm⁻¹": [700, 850, 970]}, {"axis": "0.02 1.00 0.08", "force_constant_eV/Å²": 7.69, "own_wavenumber_cm⁻¹": 332, "quartiles_cm⁻¹": [170, 210, 380]}, {"axis": "1.00 -0.02 0.00", "force_constant_eV/Å²": 4.6, "own_wavenumber_cm⁻¹": 257, "quartiles_cm⁻¹": [130, 130, 260]}]}, {"atom": "Si#1", "neighbours_Å": {"F#2": 1.642, "Si#4": 2.111, "Si#5": 2.114, "Si#6": 2.157}, "principal_axes": [{"axis": "-0.06 -0.87 0.48", "force_constant_eV/Å²": 34.3, "own_wavenumber_cm⁻¹": 577, "quartiles_cm⁻¹": [240, 580, 700]}, {"axis": "-1.00 0.05 -0.04", "force_constant_eV/Å²": 31.6, "own_wavenumber_cm⁻¹": 554, "quartiles_cm⁻¹": [230, 590, 730]}, {"axis": "-0.01 0.49 0.87", "force_constant_eV/Å²": 21.6, "own_wavenumber_cm⁻¹": 458, "quartiles_cm⁻¹": [210, 310, 600]}]}], "bonds_by_method_Å": {"mean from F#2 to Si#1 and Si#3": {"r²SCAN": 1.656, "HSE06": 1.656, "PBEsol": 1.679, "RPBE": 1.68}, "Si#1–F#2": {"r²SCAN": 1.642, "HSE06": 1.644, "PBEsol": 1.666, "RPBE": 1.668}}, "host_crystal": {"primitive_cell_Å": ["3.0779 0.0000 0.0000", "-1.5390 2.6655 0.0000", "0.0000 0.0000 10.0772"], "supercell_matrices": {"96 sites": [[4, 2, 0], [-2, 2, 0], [1, 2, 1]]}}, "run_times": ["r²SCAN relaxation, force constants and local modes, in VASP, in the small cell (97 atoms): 3,285 s on 16 vCPUs (AMD EPYC).", "HSE06 relaxation and displacements, in VASP, in the small cell (97 atoms): 1,196 s on 32 vCPUs (Intel Xeon).", "PBEsol relaxation and displacements, in VASP, in the small cell (97 atoms): 402 s on 16 vCPUs (AMD EPYC).", "RPBE relaxation and displacements, in VASP, in the small cell (97 atoms): 230 s on 16 vCPUs (AMD EPYC).", "r²SCAN single point at another spin, in VASP, in the small cell (97 atoms): 136 s on 16 vCPUs (AMD EPYC)."]}